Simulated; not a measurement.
{"material": "Fm-3m CoSi₂(111) on R-3m RbLuO₂(10-14)", "family": "metals on semiconductors and insulators", "design": {"substrate": "RbLuO2", "film": "CoSi2", "fit": 1}, "method": "One abrupt interface between two stoichiometric slabs in vacuum, at 0 K, with the film strained to the substrate. Indices are on the axes of each space group's standard setting. Each crystal was relaxed beforehand in r²SCAN+rVV10 in VASP. The learned potential PET-MAD ranked its faces and endings, and with D3 chose the arrangement, and but for magnetic metals and some other magnets set the film's thinning and inner displacements and each slab's far face, which DFT holds as they are. r²SCAN+rVV10 in our DFT code (PAW, 480 eV, dipole correction) relaxed up to 6 Å on each side of the interface, and the same atoms of each slab alone, for up to three pairs of endings. The values are those of the pair with the highest work of separation less the cost of its two cuts, which is the potential's less what the bare slabs gain in DFT. Band edges are those of the unstrained bulk crystals in HSE06, plus any spin–orbit shift from r²SCAN in VASP, lined up by the atoms' potentials in each slab's middle, and followed to the interface along any field there.", "check_against_measurements": {"summary": "The barriers were compared with published measurements on 249 pairs, whatever face was measured and with a pair's two barriers related by its measured gap, and were 0.45 eV off for electrons and 0.53 for holes (root mean square), with the largest misses on wide gaps. Their differences between two substrates under one metal beat predicting none, though for electrons only narrowly without the gaps of over 5 eV, but those between two metals on one substrate didn't: they were 0.44 eV off against 0.38, though 70% of those measured at 0.2 eV or more had the right sign. The works were compared with those of 62 pairs, mostly from liquid drops on ceramics or glass and then raised by 28% (the median by which the solid metals' calculated surface energies exceed their liquids' measured surface tensions), and were 0.76 J/m² too high on average, most of all on nitrides, SiC and diamond, and their differences were worse than predicting none (1.04 against 0.54 J/m²). The dipole is unchecked. Where two metals' barriers were calculated to differ by 0.65 eV or more, the measured difference was typically a third of that, so a ranking of metals is the calculation's, and may not hold in real contacts. The 25 electron barriers that were calculated at 0.6 eV or less, with 1.5 eV or more for holes, were 0.5 eV too low on average. About a fifth of the library was added after this comparison: most of its magnets, ordered alloys and semimetals, every crystal of over 24 atoms, and those with Pr, Nd or a noble gas. Eleven electron barriers with those metals, seven of them Cr's, were then 0.77 eV off, or 0.43 without Cr on BN, which was 2.2 eV too low. Three more were stopped unfinished.", "properties": {"electron barrier": {"bar": "missed, with an error in a change of substrate of 0.63 eV, against a bar of 0.40 and 1.31 for predicting no change", "least_change_taken_as_resolved": "0.65 eV"}, "hole barrier": {"bar": "missed, with an error in a change of substrate of 0.80 eV, against a bar of 0.40 and 1.71 for predicting no change", "least_change_taken_as_resolved": "0.8 eV"}}, "failed": {"a barrier's change between two metals on one substrate": "an error of 0.44 eV, against a bar of 0.40 and 0.38 for predicting no change", "work of separation": "an error in a change of 1.04 J/m², against a bar of 0.45 and 0.54 for predicting no change"}}, "known_limit": "Against measurements of liquid metals on crystals with a gap, this method's works of separation did worse than predicting no change. They are those of ideal, clean faces, and can be many times the measured ones, above all on diamond, SiC and nitrides. Where our DFT code holds a lanthanide's 4f shell in the core, it uses pslibrary's PAW files with an added f projector. That projector was set by agreement with VASP, so a repeat in VASP isn't wholly independent.", "warnings": ["The 4f electrons of Lu are held in the core, as for a trivalent atom, by pslibrary's PAW files with an added f projector that was set by agreement with VASP.", "Nothing tests how far the two crystals would react in time, or whether this interface could be grown. Other faces, endings or oxygen contents can give very different values."], "substrate": {"formula": "RbLuO2", "space_group": "R-3m", "lattice_lengths_A": [3.366, 3.366, 19.334], "face": "(10-14)", "cells_in_the_ending": 1, "outer_planes_before_relaxing": "RbLuO, O at 0.5 Å, RbLuO at 2.7 Å", "on_the_relaxed_bare_face": "each element's outermost atom lies at a depth of 0.0 Å for Rb, 0.3 Å for O and 0.6 Å for Lu", "hse06_gap_eV": 5.17, "r2scan_rvv10_gap_without_spin_orbit_coupling_eV": 4.17, "spin_orbit_coupling_included": true, "bare_ionisation_energy_eV": 4.59, "bare_electron_affinity_eV": -0.58}, "film": {"formula": "CoSi2", "space_group": "Fm-3m", "lattice_lengths_A": [5.308, 5.308, 5.308], "face": "(111)", "cells_in_the_ending": 1, "outer_planes_before_relaxing": "Si, Co at 0.8 Å, Si at 1.5 Å", "on_the_relaxed_bare_face": "each element's outermost atom lies at a depth of 0.0 Å for Si and 0.6 Å for Co", "note": "The lattice lengths are the unstrained crystal's, and the bare levels the strained film's.", "bare_work_function_eV": 5.17}, "fit": "4 cells of CoSi₂(111) on 2 of RbLuO₂(10-14), with [1-21] along [1-210], in 50.7 Å² and 112 atoms; the film is strained by +3.6% and +0.3% in the plane and −1.0% along its normal", "values": {"electron_barrier_eV": 2.48, "hole_barrier_eV": 2.69, "work_of_separation_J_per_m2": 1.11, "shortest_distance_across_A": 1.7, "interface_dipole_eV": 3.27}, "standard_errors": {}, "definitions": {"electron_barrier_eV": "The substrate's conduction edge less the Fermi level.", "hole_barrier_eV": "The Fermi level less the substrate's valence edge.", "work_of_separation_J_per_m2": "The energy to part the interface into two relaxed slabs, with the film still strained.", "shortest_distance_across_A": "The shortest distance between an atom of the substrate and one of the film.", "interface_dipole_eV": "How far joining raises the film's levels against the substrate's, from where a common vacuum level puts them."}, "search": ["the learned potential PET-MAD, with D3's dispersion, relaxed 32 placings, and has a work of separation of 1.08 J/m² for this one", "RbLuO₂ ends, before relaxing and in one cell of its face, in RbLuO, O at 0.5 Å, RbLuO at 2.7 Å", "CoSi₂ ends, before relaxing and in one cell of its face, in Si, Co at 0.8 Å, Si at 1.5 Å"], "other_endings": [], "bonding": "shortest distance across 1.70 Å (Si–O, the film's atom first); contacts within 1.17 times their covalent radii and 0.7 Å of both atoms' shortest: Si–O 2.0 per nm² at 1.70 Å, Si–Rb 7.9 per nm² at 3.28–3.48 Å, Si–Lu 3.9 per nm² at 3.29–3.37 Å, Co–Rb 3.9 per nm² at 3.38–3.55 Å, Co–Lu 2.0 per nm² at 3.48 Å", "structure": {"cell_A": [[6.733, 0.0, 0.0], [0.0, 7.526, 0.0], [0.0, 0.0, 44.8]], "symbols": "O Rb Lu O O Rb Lu O O Rb Lu O O Rb Lu O O Rb Lu O O Rb Lu O O Rb Lu O O Rb Lu O O Rb Lu O O Rb Lu O O Rb Lu O O Rb Lu O O Rb Lu O O Rb Lu O O Rb Lu O O Rb Lu O Si Co Si Si Co Si Si Co Si Si Co Si Si Co Si Si Co Si Si Co Si Si Co Si Si Co Si Si Co Si Si Co Si Si Co Si Si Co Si Si Co Si Si Co Si Si Co Si", "substrate_atoms": 64, "positions_from_the_learned_potential_A": [[3.36, 6.82, 7.2], [1.69, 4.44, 6.87], [1.68, 0.64, 7.49], [3.37, 2.18, 7.59], [1.68, 0.79, 9.62], [3.37, 5.94, 9.81], [3.37, 2.3, 9.81], [1.68, 3.72, 10.1], [3.37, 2.31, 12.09], [1.68, 7.52, 12.35], [1.68, 3.76, 12.35], [3.37, 5.21, 12.61], [1.68, 3.81, 14.59], [3.37, 1.5, 14.85], [3.37, 5.27, 14.85], [1.68, 6.72, 15.11], [3.37, 5.32, 17.09], [1.68, 3.01, 17.34], [1.68, 6.77, 17.34], [3.37, 0.7, 17.6], [1.68, 6.82, 19.58], [3.37, 4.51, 19.84], [3.37, 0.75, 19.84], [1.68, 2.2, 20.1], [3.36, 0.78, 22.09], [1.68, 6.03, 22.38], [1.68, 2.24, 22.34], [3.39, 3.72, 22.66], [1.67, 2.24, 24.54], [6.64, 0.03, 25.09], [0.09, 3.69, 24.87], [1.71, 5.1, 24.85], [6.73, 6.82, 7.2], [5.05, 4.44, 6.87], [5.05, 0.64, 7.49], [0.0, 2.18, 7.59], [5.05, 0.79, 9.62], [0.0, 5.94, 9.81], [6.73, 2.3, 9.81], [5.05, 3.72, 10.1], [6.73, 2.31, 12.09], [5.05, 7.52, 12.35], [5.05, 3.76, 12.35], [6.73, 5.21, 12.61], [5.05, 3.81, 14.59], [6.73, 1.5, 14.85], [6.73, 5.27, 14.85], [5.05, 6.72, 15.11], [6.73, 5.32, 17.09], [5.05, 3.01, 17.34], [5.05, 6.77, 17.34], [6.73, 0.7, 17.6], [5.05, 6.82, 19.58], [6.73, 4.51, 19.84], [6.73, 0.75, 19.84], [5.05, 2.2, 20.1], [0.0, 0.78, 22.09], [5.04, 6.08, 22.46], [5.05, 2.26, 22.38], [6.72, 3.74, 22.66], [5.06, 2.32, 24.55], [3.27, 0.03, 25.04], [3.29, 3.66, 24.9], [5.04, 5.06, 25.69], [2.59, 1.39, 37.93], [0.36, 1.38, 37.33], [1.5, 3.27, 36.6], [0.34, 1.38, 35.04], [1.48, 3.26, 34.3], [2.63, 1.38, 33.57], [1.5, 3.27, 32.01], [2.66, 1.39, 31.3], [0.42, 1.38, 30.56], [2.65, 1.4, 29.03], [0.4, 1.38, 28.28], [1.56, 3.25, 27.7], [2.59, 5.15, 37.93], [0.36, 5.15, 37.33], [1.5, 7.03, 36.6], [0.34, 5.15, 35.04], [1.48, 7.03, 34.3], [2.63, 5.15, 33.57], [1.51, 7.03, 32.01], [2.66, 5.14, 31.28], [0.42, 5.15, 30.54], [2.66, 5.12, 29.0], [0.41, 5.13, 28.27], [1.56, 7.02, 27.84], [5.96, 3.27, 37.93], [3.73, 3.27, 37.33], [4.87, 5.15, 36.6], [3.71, 3.27, 35.04], [4.85, 5.15, 34.3], [6.0, 3.27, 33.57], [4.87, 5.14, 32.01], [6.02, 3.27, 31.27], [3.8, 3.27, 30.53], [5.98, 3.29, 28.98], [3.76, 3.26, 28.21], [4.92, 5.13, 27.39], [5.96, 7.03, 37.93], [3.73, 7.03, 37.33], [4.87, 1.38, 36.6], [3.71, 7.03, 35.04], [4.85, 1.38, 34.3], [6.0, 7.03, 33.57], [4.88, 1.39, 32.01], [6.02, 7.02, 31.28], [3.8, 7.02, 30.55], [5.99, 6.99, 28.99], [3.79, 7.02, 28.28], [4.91, 1.4, 27.74]], "relaxed_positions_A": [[3.36, 6.82, 7.2], [1.69, 4.44, 6.87], [1.68, 0.64, 7.49], [3.37, 2.18, 7.59], [1.68, 0.79, 9.62], [3.37, 5.94, 9.81], [3.37, 2.3, 9.81], [1.68, 3.72, 10.1], [3.37, 2.31, 12.09], [1.68, 7.52, 12.35], [1.68, 3.76, 12.35], [3.37, 5.21, 12.61], [1.68, 3.81, 14.59], [3.37, 1.5, 14.85], [3.37, 5.27, 14.85], [1.68, 6.72, 15.11], [3.37, 5.32, 17.09], [1.68, 3.01, 17.34], [1.68, 6.77, 17.34], [3.37, 0.7, 17.6], [1.68, 6.82, 19.58], [3.37, 4.51, 19.84], [3.37, 0.75, 19.84], [1.68, 2.2, 20.1], [3.37, 0.81, 22.07], [1.68, 6.03, 22.35], [1.69, 2.23, 22.31], [3.38, 3.7, 22.64], [1.68, 2.26, 24.51], [6.66, 0.03, 25.07], [0.09, 3.68, 24.8], [1.7, 5.08, 24.83], [6.73, 6.82, 7.2], [5.05, 4.44, 6.87], [5.05, 0.64, 7.49], [0.0, 2.18, 7.59], [5.05, 0.79, 9.62], [0.0, 5.94, 9.81], [6.73, 2.3, 9.81], [5.05, 3.72, 10.1], [6.73, 2.31, 12.09], [5.05, 7.52, 12.35], [5.05, 3.76, 12.35], [6.73, 5.21, 12.61], [5.05, 3.81, 14.59], [6.73, 1.5, 14.85], [6.73, 5.27, 14.85], [5.05, 6.72, 15.11], [6.73, 5.32, 17.09], [5.05, 3.01, 17.34], [5.05, 6.77, 17.34], [6.73, 0.7, 17.6], [5.05, 6.82, 19.58], [6.73, 4.51, 19.84], [6.73, 0.75, 19.84], [5.05, 2.2, 20.1], [0.0, 0.81, 22.07], [5.04, 6.08, 22.42], [5.05, 2.25, 22.35], [6.72, 3.72, 22.64], [5.06, 2.34, 24.51], [3.28, 0.04, 25.0], [3.3, 3.66, 24.83], [5.04, 5.02, 25.67], [2.51, 1.37, 37.94], [0.29, 1.37, 37.34], [1.42, 3.25, 36.61], [0.27, 1.37, 35.05], [1.41, 3.25, 34.31], [2.56, 1.37, 33.58], [1.49, 3.25, 31.99], [2.64, 1.37, 31.3], [0.41, 1.37, 30.59], [2.66, 1.38, 29.03], [0.43, 1.37, 28.32], [1.59, 3.23, 27.7], [2.51, 5.13, 37.94], [0.29, 5.13, 37.34], [1.42, 7.01, 36.61], [0.27, 5.13, 35.05], [1.41, 7.01, 34.31], [2.56, 5.13, 33.58], [1.49, 7.01, 31.99], [2.63, 5.13, 31.28], [0.4, 5.13, 30.57], [2.68, 5.11, 28.99], [0.42, 5.11, 28.28], [1.59, 7.0, 27.84], [5.88, 3.25, 37.94], [3.65, 3.25, 37.34], [4.79, 5.13, 36.61], [3.63, 3.25, 35.05], [4.77, 5.13, 34.31], [5.92, 3.25, 33.58], [4.85, 5.13, 32.0], [6.0, 3.25, 31.28], [3.78, 3.26, 30.56], [5.99, 3.28, 28.97], [3.79, 3.26, 28.25], [4.95, 5.11, 27.37], [5.88, 7.01, 37.94], [3.65, 7.01, 37.34], [4.79, 1.37, 36.61], [3.63, 7.01, 35.05], [4.77, 1.37, 34.31], [5.92, 7.01, 33.58], [4.85, 1.37, 31.99], [6.0, 7.01, 31.28], [3.78, 7.0, 30.58], [6.0, 6.97, 28.97], [3.81, 6.99, 28.29], [4.94, 1.38, 27.75]], "largest_force_eV_per_A": 0.021}, "run_times": ["structure search with the learned potential PET-MAD and D3 (112 atoms): 219 s on 16 vCPUs (AMD EPYC).", "r²SCAN+rVV10 potentials and edges of a bulk crystal in our DFT code (4 atoms): 2 s on 16 vCPUs (AMD EPYC).", "HSE06 band edges of a bulk crystal in our DFT code (4 atoms): 14 s on 16 vCPUs (AMD EPYC).", "r²SCAN+rVV10 relaxation of a slab in our DFT code, 2 runs (64 to 112 atoms): 222 to 1,682 s each on 16 vCPUs (AMD EPYC).", "r²SCAN+rVV10 single point of a slab in our DFT code, 2 runs (64 to 112 atoms): 163 to 1,558 s each on 16 vCPUs (AMD EPYC).", "r²SCAN+rVV10 relaxation of a slab in our DFT code (48 atoms): 61 s on 16 vCPUs (AMD EPYC).", "r²SCAN+rVV10 single point of a slab in our DFT code (48 atoms): 42 s on 16 vCPUs (AMD EPYC)."]}